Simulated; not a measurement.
{"formula": "CmS2Br2", "space_group": "C2/m", "property": "effective masses", "method": {"name": "r²SCAN+rVV10 without spin–orbit coupling or phonons, as the bare bands' conductivity masses, averaged over each edge's carriers at 300 K", "program": "The DFT code and BoltzTraP2 26.3.1"}, "notes": ["The layers lie in the ab plane.", "A carrier's mass is the harmonic mean over directions.", "The distance to the next band is the least at one k-point, among the states within 0.1 eV of the edge.", "The moments are held in their order, which a real crystal may have lost at 300 K. Another order, even of nearly the same energy, can halve or double a heavy mass.", "Values are capped at 50 mₑ. A heavier mass is only rough, and the interpolation's noise can make it far too light.", "In reality an actinide's 5f bands are much changed by spin–orbit coupling and by correlation, which are left out, so the figures for any edge that is made of them are only a rough guide.", "Coordinates of k are in the reciprocal axes of the conventional cell.", "The remaining notes are on the crystal's structure and ground state.", "Nearly all the compounds of Cm from which the hull is built are copies of like elements' compounds, so a missing competing phase is likelier than usual.", "The gap in r²SCAN+rVV10 is typically 20 to 30% too narrow, by our tests.", "r²SCAN+rVV10 can choose the wrong magnetic order, or give one to a crystal that really has none."], "caution": "Some of these results are doubtful; see the notes after them.", "structure": {"cell": {"a": 7.384, "b": 13.723, "c": 7.176, "beta": 109.53}, "sites": [["Cm", "4g", 0, 0.1683, 0], ["S", "4i", 0.0943, 0, 0.2569], ["S", "4i", 0.2496, 0, 0.0778], ["Br", "8j", 0.2845, 0.2871, 0.2638]], "relaxed_in": "r²SCAN+rVV10", "starting_structure": "a guess, made by putting other elements into another crystal's structure, with its cell estimated from like compounds, by learned potentials and a fit to DFT's volumes"}, "values": {"electron_mass_mₑ": 10, "electron_masses_by_direction_mₑ": {"at 11° from [101]": 4.3, "at 12° from [10−1]": 19, "along b": "over 50"}, "electron_mass_within_layers_mₑ": 13, "electron_density_of_states_mass_mₑ": 13, "effective_density_of_conduction_states_at_300_K_per_cm3": 1.1e+21, "conduction_bottom_at": "near k = (0.14, 0.99, 0.31)", "distance_to_the_next_conduction_band_of_its_spin_eV": 1.5, "hole_mass_mₑ": 17, "hole_masses_by_direction_mₑ": {"at 5° from c": 8.4, "along b": 25, "at 5° from the normal to the bc plane": "over 50"}, "hole_mass_within_layers_mₑ": 26, "hole_density_of_states_mass_mₑ": 14, "effective_density_of_valence_states_at_300_K_per_cm3": 1.3e+21, "valence_top_at": "near k = (0.45, 0, −0.62)", "distance_to_the_next_valence_band_of_its_spin_eV": 0.27}, "ground_state": {"method": "r²SCAN+rVV10", "program": "dft", "energy_above_hull_meV_per_atom": 98, "magnetic_order": "antiferromagnetic"}, "notes_on_the_results": {"notes": ["Electrons, whose edge lies at a point near k = (0.14, 0.99, 0.31): 4.29 mₑ at 11° from [101], 19.2 at 12° from [10−1] and 450 along b, with a harmonic mean of 10.4. Within the layers the mass runs from 6.70 mₑ along a to 450 along b, with a harmonic mean of 13.2, or 11.8 with the heavier counted as 50. Their density-of-states mass, with all bands and valleys, is 12.7 mₑ. At the edge's own wavevector, the next band of its spin lies 1.63 eV higher. Among the states within 0.1 eV of the edge, that vertical distance falls to about 1.50 eV.", "Holes, whose edge lies at a point near k = (0.45, 0, −0.62): 8.36 mₑ at 5° from c, 25.2 along b and 51 at 5° from the normal to the bc plane, with a harmonic mean of 16.8. Within the layers the mass runs from 25.2 mₑ along b to 27.0 along a, with a harmonic mean of 26.0. Their density-of-states mass, with all bands and valleys, is 14.2 mₑ. At the edge's own wavevector, the next band of its spin lies 0.49 eV lower. Among the states within 0.1 eV of the edge, that vertical distance falls to about 0.27 eV.", "The remaining notes are on the crystal's structure and ground state.", "The crystal's relaxation moved far from the starting structure.", "Another structure of this formula, one built by analogy with a form of GdS₂Br₂, in space group P-1, lies 17 meV per atom below the crystal."], "on_the_method": {"known_error": "We have no test on magnets or on bands as narrow as its electrons' and holes', whose masses depend strongly on the functional, and whose real carriers often hop as small polarons."}}, "run_times": {"this_property": ["r²SCAN+rVV10 single point with band energies, 5 runs (10 atoms, 120 k-points, spin-polarised): from 65 s (bands at 2 k-points) to 3.3 min (bands at 320 k-points) on 16 vCPUs (Intel Xeon), summing to 10 min.", "BoltzTraP2, band interpolation and Boltzmann transport (10 atoms, 6 bands, 262 irreducible k-points): 3 s on 4 vCPUs (AMD EPYC).", "Together these used 2.8 vCPU-hours."]}}